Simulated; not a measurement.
{"formula": "Ra2In2O5", "space_group": "Ima2", "property": "effective masses", "method": {"name": "r²SCAN without spin–orbit coupling or phonons, as the bare bands' conductivity masses, averaged over each edge's carriers at 300 K", "program": "The DFT code and BoltzTraP2 26.3.1", "known_error": "In our tests against HSE06 with spin–orbit coupling, r²SCAN's mean masses were 8% off for the electrons of 12 semiconductors and 13% off for the holes of nine, which were mostly too light."}, "notes": ["A carrier's mass is the harmonic mean over directions.", "The distance to the next band is the least at one k-point, among the states within 0.1 eV of the edge.", "Values are capped at 50 mₑ. A heavier mass is only rough, and the interpolation's noise can make it far too light.", "Coordinates of k are in the reciprocal axes of the conventional cell.", "The remaining notes are on the crystal's structure and ground state.", "Nearly all the compounds of Ra from which the hull is built are copies of like elements' compounds, so a missing competing phase is likelier than usual.", "The gap of an oxide of Zn, Cd, In or tetravalent Sn in r²SCAN is often half the real one."], "structure": {"cell": {"a": 16.945, "b": 6.203, "c": 6.092}, "sites": [["Ra", "8c", 0.1112, 0.0101, 0], ["In", "4a", 0, 0, 0.4961], ["In", "4b", 0.25, 0.5599, 0.0163], ["O", "4b", 0.25, 0.6521, 0.3433], ["O", "8c", 0.0064, 0.7459, 0.2497], ["O", "8c", 0.1366, 0.0491, 0.4784]], "relaxed_in": "r²SCAN", "starting_structure": "a guess, made by putting other elements into another crystal's structure, with its cell estimated from like compounds, by learned potentials and a fit to DFT's volumes"}, "values": {"electron_mass_mₑ": 0.23, "electron_masses_by_direction_mₑ": {"along a": 0.21, "along b": 0.24, "along c": 0.25}, "electron_density_of_states_mass_mₑ": 0.23, "effective_density_of_conduction_states_at_300_K_per_cm3": 2.7e+18, "conduction_bottom_at": "Γ", "distance_to_the_next_conduction_band_eV": 2.62, "hole_mass_mₑ": 0.78, "hole_masses_by_direction_mₑ": {"along c": 0.45, "along b": 0.61, "along a": "over 50"}, "hole_density_of_states_mass_mₑ": 1.9, "effective_density_of_valence_states_at_300_K_per_cm3": 6.4e+19, "valence_top_at": "zone-boundary point k = (1, 0, 0)", "distance_to_the_next_valence_band_eV": 0.33}, "ground_state": {"method": "r²SCAN", "program": "dft", "energy_above_hull_meV_per_atom": 10, "magnetic_order": "none"}, "notes_on_the_results": {"notes": ["The valence band comes within 0.02 eV of its top at Γ too.", "Holes, whose edge lies at the zone-boundary point k = (1, 0, 0): 0.45 mₑ along c, 0.61 along b and 18000 along a, with a harmonic mean of 0.78. Their band comes within 0.02 eV of that edge at Γ, where the gap counts as direct. Their density-of-states mass, with all bands and valleys, is 1.87 mₑ. At the edge's own wavevector, the next band lies 0.43 eV lower. Among the states within 0.1 eV of the edge, that vertical distance falls to about 0.33 eV."]}, "run_times": {"this_property": ["r²SCAN single point with band energies, 6 runs (18 atoms, 32 k-points): from 33 s (bands at 40 k-points) to 2.3 min (bands at 251 k-points) on 16 vCPUs (Intel Xeon), summing to 9.0 min.", "r²SCAN single point with band energies (18 atoms, 32 k-points, bands at 1 k-point): 29 s on 4 vCPUs (Intel Xeon).", "BoltzTraP2, band interpolation and Boltzmann transport (18 atoms, 4 bands, 469 irreducible k-points): 12 s on 4 vCPUs (Intel Xeon).", "Together these used 2.5 vCPU-hours."]}}